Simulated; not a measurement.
{"reaction": "RhH(PF3)4 + CH3 → Rh(PF3)4 + CH4", "what": "Abstraction in the gas: CH3 takes H from Rh.", "about": "One reaction of two uncharged molecules in the gas. The first is a precursor for atomic layer or chemical vapour deposition, a fragment of one or the product of its earlier exchanges, and the other a co-reactant, etchant, by-product or radical that it may meet. Such reactions run where doses overlap, and are only analogues of those on a surface. The reaction was listed by rule, so the same pair may react faster in another way, and its molecules may never have been made. Each is taken as a monomer, though some, such as BH3 and many of Al's, dimerise. Formulas show which atoms are joined, and no multiple bonds.", "method": {"program": "PySCF 2.15.1, in Gaussian basis sets with density fitting. Elements beyond Kr have scalar-relativistic core potentials, and lighter ones no relativity.", "search": "The learned potential OrbMol-v2 searched each molecule's shapes, conformers and spins. It sought the path from random guesses with the bonds half made, and by drawing the free molecules together, and followed each saddle down on both sides. Isomers of one complex are taken to interconvert freely.", "structures": "The lowest few forms of each molecule and the lowest path's saddles were relaxed in ωB97X-D3(BJ), in def2-TZVP with def2-SVP on C and H. So were that path's intermediates, and the reactants' complex and the deepest one where the potential binds them by over 34 kJ/mol, in one whole spin. That functional also gave the harmonic vibrations (by finite differences), the dipoles, the Mayer bond orders and the Hirshfeld charges, whose free atoms are spherical, spin-restricted Hartree–Fock ones.", "energies": "Single points on those structures in def2-TZVPD, with no counterpoise correction. ωB97M-V is the main method, and each molecule has the spin that is lowest in it. Open shells are unrestricted, and so is a singlet saddle, pair's complex or molecule with a partly filled d shell, where ωB97X-D3(BJ) finds that lower. Those states were tested for stability only in that functional, from which the others start. The d⁰ molecules of Cr, Ru and Os were tested too, unless a doubt says otherwise, but are taken as open shells only where all four functionals prefer that by 8 kJ/mol or more, since exact exchange favours it. Other singlet molecules are restricted and untested. r²SCAN has no exact exchange, and usually puts barriers too low. Spin–orbit coupling is left out, but for the levels of free O, OH and halogen atoms, which are from separate first-order PBE0 runs in our DFT code.", "thermal_terms": "Ideal gases at 1 bar, of rigid rotors with unscaled harmonic vibrations, each in one conformer. The entropy of modes under about 100 cm⁻¹ is damped by Grimme's formula. All the methods share these terms.", "rates": "Transition-state theory from the free reactants over each saddle, with Eckart's tunnelling. That is in series with their meeting, as hard spheres 5 Å across, and with the products' parting, by detailed balance with such a meeting (or for a single product, with its falling apart at kT/h). They're forward rates, in the limit of high pressure, with any complex in a steady state. An error of 10 kJ/mol changes one eightfold at 300 °C. The shared entropies' error can be tenfold too, and isn't in the spread."}, "known_errors": ["Against measurements on small molecules, ωB97M-V missed three of our five marks. Its reaction enthalpies are off by 7 kJ/mol on average (8%) in 27 cases with no transition metal, which passed, and by 20 (24%) in 14 with one, which missed. Its 16 rates of abstraction are off threefold on average, which passed. Its 12 other rates are off twentyfold, and their changes between like cases by 106%, which missed. The worst are its only two of transition metals: Ti(NMe2)4 with NH3 is ten million times too slow, for no known reason, and Fe(CO)4 with H2, which changes spin, 20,000 times too fast. Its 20 activation energies are off by 7 kJ/mol (42%), which missed. In that order CCSD(T), which lacks that Ti case, is off by 6%, 16%, elevenfold, eightfold and 21%. Four more cases have no calculated rate. Nearly all the rates are of silanes and germanes, and none is of Mo, W, Ru, Rh or Ir, nor of an exchange between centres, a silylation, an addition to an oxo or a transfer of O.", "In 47 random cases with a rate, most of them small, a separate search from other random starts gave one over ten times higher in 1 (2%), by 300,000 times, and over ten times lower in 2.", "DFT refines only the potential's lowest saddle for a stage, unless that fails. "], "molecules": {"RhH(PF3)4": {"spin": "singlet", "reacting_bonds": ["Rh–H 1.59 Å, order 0.77"], "charges_e": ["Rh -0.02"], "dipole_D": 0.47, "symmetry_number": 3}, "CH3": {"spin": "doublet", "dipole_D": 0.0, "symmetry_number": 6}, "Rh(PF3)4": {"spin": "doublet", "charges_e": ["Rh -0.02"], "dipole_D": 0.02, "symmetry_number": 3}, "CH4": {"spin": "singlet", "reacting_bonds": ["C–H 1.10 Å, order 1.00"], "dipole_D": 0.0, "symmetry_number": 12}}, "reaction_enthalpy_at_298_K_kJ_mol": {"ωB97M-V": -120.2, "PW6B95-D3(BJ)": -130.2, "PBE0-D3(BJ)": -117.5, "r²SCAN-D4": -105.6, "range": "24.6 kJ/mol, 21% of their mean size", "signs": "agree"}, "of_which_zero_point_kJ_mol": 17.1, "reaction_entropy_at_298_K_J_mol_K": 9.9, "ωB97M-V_reaction_free_energy_at_1_bar_kJ_mol": {"100 °C": -123.7, "200 °C": -124.2, "300 °C": -124.4, "400 °C": -124.4}, "paths": [{"whole_spin": "doublet", "tries": 80, "path": "The lowest found. A lower one may exist.", "stages": [{"no_barrier": "On the potential the free reactants can fall together into the products' complex with no barrier. ωB97X-D3(BJ) single points at 17 places on that approach, from +0 to -147 kJ/mol over those molecules in their lowest spins, show none over 4 kJ/mol, though one between two of them wouldn't show, and that functional and basis tend to bind more than ωB97M-V does."}], "lowest_complexes_found": [{"what": "the products' complex", "enthalpy_over_the_free_reactants_at_298_K_kJ_mol": {"ωB97M-V": -123.0, "PW6B95-D3(BJ)": -139.8, "PBE0-D3(BJ)": -124.6, "r²SCAN-D4": -112.6, "range": "27.2 kJ/mol, 22% of their mean size", "signs": "agree"}, "entropy_at_298_K_J_mol_K": -81.7, "parting": ["Rh–H 3.48 Å, order 0.00"], "forming": ["C–H 1.10 Å, order 0.98"], "charge_on_the_first_reactants_atoms_e": 0.05, "spin_on_them": 0.99}, {"what": "the reactants' complex", "enthalpy_over_the_free_reactants_at_298_K_kJ_mol": {"ωB97M-V": -8.4, "PW6B95-D3(BJ)": -13.0, "PBE0-D3(BJ)": -7.4, "r²SCAN-D4": -8.1, "range": "5.6 kJ/mol, 61% of their mean size", "signs": "agree"}, "entropy_at_298_K_J_mol_K": -112.2, "parting": ["Rh–H 1.59 Å, order 0.76"], "forming": ["C–H 4.72 Å, order 0.00"], "charge_on_the_first_reactants_atoms_e": 0.0, "spin_on_them": 0.07}]}], "rates": {"no_saddle": "The methods enter only by the reaction's free energy, so their agreement says nothing of the rate's error.", "°C": [100, 200, 300, 400], "log10_rate_constant_cm3_per_molecule_and_s": {"hard spheres": [-9.2, -9.2, -9.1, -9.1]}, "ωB97M-V_log10_chance_per_collision": [0.0, 0.0, 0.0, 0.0], "ωB97M-V_limited_at_300_°C_by": "the reactants' meeting, so this is only a ceiling, and the need to line up can make the real rate far lower"}, "run_times": ["search over shapes, conformers and spins, with the learned potential OrbMol-v2, 4 runs (4 to 18 atoms): 9 to 80 s each on 4 vCPUs (AMD EPYC, Intel Xeon).", "ωB97X-D3(BJ) relaxations and vibrations, and single points in four functionals, in PySCF, 2 runs (17 to 18 atoms): 2,967 to 9,308 s each on 32 vCPUs (AMD EPYC).", "ωB97X-D3(BJ) relaxations and vibrations, and single points in four functionals, in PySCF, 2 runs (4 to 5 atoms): 15 to 17 s each on 4 vCPUs (AMD EPYC).", "search for a reaction's path, with the learned potential OrbMol-v2 (22 atoms): 489 s on 16 vCPUs (AMD EPYC).", "ωB97X-D3(BJ) single points along a path, in PySCF (22 atoms): 7,110 s on 32 vCPUs (AMD EPYC).", "ωB97X-D3(BJ) relaxation of a complex, its vibrations, and single points in four functionals, in PySCF, 2 runs (22 atoms): 6,963 to 14,364 s each on 32 vCPUs (AMD EPYC)."]}